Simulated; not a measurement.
{"property": "cleavage with guests", "host": "Ru", "host_structure": "hcp", "plane": "(0 0 0 1)", "guest": "Ag on Ru sites", "coverage": "3.95 per nm², which is 1 in 4 of the plane's own cells", "series": ["The cleavage of hcp Ru on (0 0 0 1), with guests on Ru sites, 1 in 4 cells", "The cleavage of hcp Ru on (0 0 0 1), with Ag on Ru sites"], "definition": "The guests lie in an ordered sheet at the cut. The work of separation is the energy to part the crystal at a cut, per unit area, and so is the sum of the two new faces' energies. The rigid one moves the two sides apart with no atom relaxed, and the traction is its slope with the opening. The relaxed work's change for each guest is the guest's energy on the new face less that in the crystal, which is the segregation energy in Rice and Wang's theory of embrittlement. A negative one weakens the crystal. The number of guests is fixed, as in a fast fracture, and every cell is neutral. The relaxed work takes them from their lowest form in the crystal to their lowest on a face, and the rigid one parts the crystal as it has relaxed around them. The rigid values are those of one cut. The cut one layer further along, or one that leaves the guests on the other half, can be weaker. Other defects of the same atoms in the crystal, such as an interstitial guest beside a vacancy, weren't searched, and may be lower. The z axis is the plane's normal, so a slab's upper face is (0 0 0 1).", "method": "r²SCAN in VASP 6.6.1 (a patched build), on 32 sites that are 17.0 Å thick, in a cell of 5.41 × 5.41 Å at 60°, with about 12.5 Å of vacuum once they're apart. The learned potential PET-MAD ranked the plane's cuts, of which r²SCAN's lowest was taken, and searched the clean faces for a reconstruction in this cell. It then relaxed the guest from the faces' outermost Ru sites, and from each sort of Ru site in the crystal, in 22 relaxations. r²SCAN relaxed the lowest forms, and every value and structure here is DFT's. In the crystal the plane's lattice and the cell's lean were held, and its height relaxed on the coarser mesh, so the traction at no opening isn't quite zero. The guest was given no moment of its own in its relaxations. In the guest's relaxations, the host's own atoms were given moments only on a face whose clean form has some. Proposed forms in which a layer peels off, or a whole dense plane of a clean face slides onto other sites, were left out, since in a metastable crystal they begin another phase. The slab's middle, with 8 of its atoms, was held as in the crystal. The rest was relaxed on 25 k-points, and the energy is on 75 k-points, with Methfessel–Paxton smearing of 0.16 eV and, where its faces differ, a dipole correction. A relaxation had that only if the slab has a gap and its two vacuum levels differ by over 1 eV. The closed cell has the same points in the plane, and its cut was opened by lengthening its third vector, with fewer points along that as it opens, which can move the curve's tail by up to 3% of the work. All values are from plane waves to 600 eV and the PAW datasets Ru_sv_GW and Ag_sv_GW. Stresses were corrected for the basis's Pulay stress. Moments, parallel on each face, were tried on any d elements among the atoms that lose bonds. A magnetic state is given if it's over 4 meV lower, so where moments are just setting in, a traction can be too high by a few per cent of the peak. PBEsol, RPBE and r²SCAN+rVV10 repeated the key energies, and the traction at r²SCAN's peak, as single points on its structures, strained to their own lattices, but for r²SCAN+rVV10, which is on r²SCAN's. The other functionals had the starting moments of r²SCAN's magnetic states, and tried no others. Bader's charges are from critic2. Neighbours are listed out to 3.22 Å, or to 1.22 times the nearest one's distance if that is more, and gaps are those on the k-mesh. There is no spin–orbit coupling, zero-point motion or temperature.", "known_errors": "On the cases calculated so far, the main method missed its check against published measurements, most of them taken from abstracts or at second hand: against solutes' measured enthalpies of segregation to elements' surfaces, the sign was right in 63 of 69. The size was off by 85% (0.33 eV) at the median of 30, and typically 1.7 times the measured one, and the order was right in 87% of the pairs whose measurements differ by over 30%. In a few tests, a finer k-mesh, a thicker slab or single points in a second code, our DFT code, moved a guest's change in the relaxed work by about 0.01 eV, or under 1% of its cell's work. A harder search of 9 random cases moved none by over 0.01 eV. Those forms are included, but a face, or a guest on a site, may have a lower one too. The changes in the rigid work and the traction depend far more on the guest's form, and on how it lies to the cut: with N in AlN, two equally low forms give the first as 0.0 and −1.0 eV. ", "change_in_the_relaxed_work_eV_per_guest": {"r2SCAN": -1.77, "PBEsol": -1.74, "RPBE": -1.74, "r2SCAN+rVV10": -1.76}, "agreement_on_that_change": "The methods agree on the sign. They span 0.03 eV, or 2% of their mean size.", "change_in_the_relaxed_work_percent": {"r2SCAN": -19.5, "PBEsol": -18.1, "RPBE": -22.1, "r2SCAN+rVV10": -17.1}, "change_in_the_rigid_work_eV_per_guest": {"r2SCAN": -1.54, "PBEsol": -1.54, "RPBE": -1.48, "r2SCAN+rVV10": -1.57}, "change_in_the_peak_traction_percent": {"r2SCAN": -15.4, "PBEsol": -13.9, "RPBE": -16.3, "r2SCAN+rVV10": -14.5}, "agreement_on_the_traction's_change": "The methods agree on the sign. They span 2.4 percentage points, or 16% of their mean size.", "relaxed_work_of_separation_J_per_m2": {"with_guests": {"r2SCAN": 4.62, "PBEsol": 5.01, "RPBE": 3.79, "r2SCAN+rVV10": 5.41}, "clean": {"r2SCAN": 5.74, "PBEsol": 6.12, "RPBE": 4.87, "r2SCAN+rVV10": 6.53}}, "peak_traction_GPa": {"with_guests": {"r2SCAN": 33.5, "PBEsol": 36.3, "RPBE": 29.2, "r2SCAN+rVV10": 35.9}, "clean": {"r2SCAN": 39.6, "PBEsol": 42.1, "RPBE": 34.9, "r2SCAN+rVV10": 42.0}}, "cut": {"bonds_broken_in_the_cell": "12 Ru–Ru of 2.64 Å", "outermost_atoms": "4 Ru on both faces", "gap_between_its_atomic_planes_ang": 2.13}, "perfect_crystal_r2SCAN": {"space_group": "P6_3/mmc (194)", "conventional_cell_to_which_the_indices_refer": {"a_ang": 2.704, "c_ang": 4.26, "gamma": 120.0}, "atoms": [{"element": "Ru", "neighbours_ang": "6 Ru at 2.641, 6 Ru at 2.704", "bader_charge_e": 0.0}]}, "guest_in_the_crystal_r2SCAN": {"distance_from_the_cut's_middle_ang": 1.11, "neighbours_ang": "6 Ru at 2.704, 6 Ru at 2.718", "bader_charge_e": -0.1, "expansion_along_the_normal_on_the_coarser_mesh_ang": 0.04, "that_on_the_finer_mesh_estimated_from_its_remaining_stress_ang": 0.09, "starts_on_the_coarser_mesh": [{"start": "one of the search's", "ended": "as the one given"}], "structure": {"cell_ang": [[5.408, 0.0, 0.0], [2.704, 4.684, 0.0], [0.0, 0.0, 17.08]], "atoms_ang": ["Ru -1.352 -0.796 1.147", "Ru -1.352 0.781 3.219", "Ru -1.352 -0.781 5.349", "Ru -1.352 0.781 7.472", "Ru -1.352 -0.781 9.596", "Ru -1.352 0.781 11.725", "Ru -1.352 -0.796 13.798", "Ru 0.013 1.569 1.147", "Ru -0.006 3.126 3.226", "Ru 0.000 1.561 5.349", "Ru 0.000 3.122 7.472", "Ru 0.000 1.561 9.596", "Ru -0.006 3.126 11.718", "Ru 0.013 1.569 13.798", "Ru 0.004 3.120 16.012", "Ru 1.352 -0.781 1.057", "Ru 1.352 0.773 3.226", "Ru 1.352 -0.781 5.338", "Ru 1.352 0.781 7.472", "Ru 1.352 -0.781 9.607", "Ru 1.352 0.773 11.718", "Ru 1.352 -0.781 13.887", "Ru 1.352 0.785 16.012", "Ru 2.691 1.569 1.147", "Ru 2.711 3.126 3.226", "Ru 2.704 1.561 5.349", "Ru 2.704 3.122 7.472", "Ru 2.704 1.561 9.596", "Ru 2.711 3.126 11.718", "Ru 2.691 1.569 13.798", "Ru 2.700 3.120 16.012", "Ag -1.352 0.781 16.012"]}}, "guest_on_a_face_r2SCAN": {"face": "upper", "height_over_the_host's_outermost_atom_ang": 0.43, "neighbours_ang": "6 Ru at 2.739, 3 Ru at 2.928", "bader_charge_e": -0.1, "work_function_eV": {"upper_face": 4.92, "lower_face": 5.0}, "starts_on_the_coarser_mesh": [{"start": "one of the search's", "ended": "as the one given"}], "structure": {"cell_ang": [[5.408, 0.0, 0.0], [2.704, 4.684, 0.0], [0.0, 0.0, 27.4]], "atoms_ang": ["Ru -1.351 -0.794 6.335", "Ru -1.351 0.772 8.388", "Ru -1.351 -0.786 10.514", "Ru -1.351 0.781 12.641", "Ru -1.351 -0.781 14.771", "Ru -1.351 0.785 16.903", "Ru -1.351 -0.753 19.002", "Ru 0.004 1.552 6.335", "Ru -0.001 3.114 8.377", "Ru 0.001 1.556 10.514", "Ru 0.001 3.123 12.641", "Ru 0.001 1.561 14.771", "Ru -0.003 3.129 16.889", "Ru -0.017 1.559 19.002", "Ru -0.007 3.132 21.060", "Ru 1.353 -0.792 6.339", "Ru 1.353 0.770 8.377", "Ru 1.353 -0.786 10.520", "Ru 1.353 0.781 12.641", "Ru 1.353 -0.781 14.771", "Ru 1.353 0.781 16.888", "Ru 1.353 -0.771 19.026", "Ru 1.353 0.789 21.059", "Ru 2.702 1.552 6.335", "Ru 2.707 3.114 8.377", "Ru 2.705 1.556 10.514", "Ru 2.705 3.123 12.641", "Ru 2.705 1.561 14.771", "Ru 2.709 3.129 16.889", "Ru 2.723 1.559 19.002", "Ru 2.713 3.132 21.060", "Ag -1.351 0.786 21.492"]}}, "clean_slab_r2SCAN": {"work_function_eV": 4.99, "largest_move_from_the_crystal's_sites_ang": 0.09}, "rigid_opening_with_guests_r2SCAN": {"columns": ["opening_ang", "energy_J_per_m2", "traction_GPa"], "rows": ["0 | 0.0 | 0.18", "0.25 | 0.419 | 27.8", "0.45 | 1.037 | 33.2", "0.53 | 1.303 | 33.5", "0.65 | 1.699 | 32.8", "0.9 | 2.47 | 28.7", "1.4 | 3.627 | 17.8", "2.2 | 4.521 | 6.32", "apart | 4.941 | –"]}, "rigid_opening_clean_r2SCAN": {"columns": ["opening_ang", "energy_J_per_m2", "traction_GPa"], "rows": ["0 | 0.0 | 0.15", "0.25 | 0.514 | 33.9", "0.45 | 1.261 | 39.5", "0.5 | 1.456 | 39.6", "0.65 | 2.04 | 38.6", "0.9 | 2.95 | 34.0", "1.4 | 4.334 | 21.6", "2.2 | 5.421 | 7.57", "apart | 5.916 | –"]}, "run_times": ["r²SCAN relaxation of the crystal, in VASP (2 atoms): 491 s on 16 vCPUs (AMD EPYC).", "a search of cuts and their faces on the learned potential PET-MAD (8 atoms): 147 s on 16 vCPUs (AMD EPYC).", "r²SCAN relaxation of a slab, in VASP (8 atoms): 353 s on 16 vCPUs (AMD EPYC).", "r²SCAN trial of moments, in VASP (8 atoms): 485 s on 16 vCPUs (AMD EPYC).", "r²SCAN relaxation of a slab, from a shake, in VASP (8 atoms): 817 s on 16 vCPUs (AMD EPYC).", "a search of faces in a wider cell on the learned potential PET-MAD (32 atoms): 318 s on 16 vCPUs (AMD EPYC).", "r²SCAN relaxation of a slab, in VASP, 2 runs (32 atoms): 569 to 6,004 s each on 32 vCPUs (AMD EPYC).", "r²SCAN trial of moments, in VASP (32 atoms): 3,075 s on 32 vCPUs (AMD EPYC).", "r²SCAN relaxation of a slab, from a shake, in VASP (32 atoms): 7,187 s on 32 vCPUs (AMD EPYC).", "a search of a guest's sites on the learned potential PET-MAD (32 atoms): 71 s on 16 vCPUs (Intel Xeon).", "r²SCAN single point of the closed cell, in VASP, 3 runs (32 atoms): 388 to 1,255 s each on 32 vCPUs (AMD EPYC, Intel Xeon).", "r²SCAN single point of a slab, in VASP, 4 runs (32 atoms): 1,122 to 4,833 s each on 32 vCPUs (AMD EPYC).", "r²SCAN single point of a partly opened cut, in VASP, 14 runs (32 atoms): 675 to 1,758 s each on 32 vCPUs (AMD EPYC, Intel Xeon).", "PBEsol relaxation of the crystal, in VASP (2 atoms): 73 s on 16 vCPUs (AMD EPYC).", "PBEsol single point of the closed cell, in VASP, 2 runs (32 atoms): 603 to 647 s each on 32 vCPUs (AMD EPYC).", "PBEsol single point of a slab, in VASP, 4 runs (32 atoms): 513 to 1,717 s each on 32 vCPUs (AMD EPYC).", "PBEsol single point of a partly opened cut, in VASP, 2 runs (32 atoms): 635 to 890 s each on 32 vCPUs (AMD EPYC).", "RPBE relaxation of the crystal, in VASP (2 atoms): 80 s on 16 vCPUs (AMD EPYC).", "RPBE single point of the closed cell, in VASP, 2 runs (32 atoms): 591 to 732 s each on 32 vCPUs (AMD EPYC).", "RPBE single point of a slab, in VASP, 4 runs (32 atoms): 513 to 1,837 s each on 32 vCPUs (AMD EPYC, Intel Xeon).", "RPBE single point of a partly opened cut, in VASP, 2 runs (32 atoms): 593 to 788 s each on 32 vCPUs (AMD EPYC, Intel Xeon).", "r²SCAN+rVV10 single point of the closed cell, in VASP, 2 runs (32 atoms): 766 to 1,106 s each on 32 vCPUs (AMD EPYC).", "r²SCAN+rVV10 single point of a slab, in VASP, 4 runs (32 atoms): 769 to 2,210 s each on 32 vCPUs (AMD EPYC).", "r²SCAN+rVV10 single point of a partly opened cut, in VASP, 2 runs (32 atoms): 1,206 to 1,291 s each on 32 vCPUs (Intel Xeon).", "r²SCAN relaxation of the crystal with its guest, in VASP (32 atoms): 1,259 s on 32 vCPUs (AMD EPYC)."]}